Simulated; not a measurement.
{"series": "Adsorption of the hydrides of group 16 on Si₀.₅Ge₀.₅(100)-(2×1), with one H on each dimer atom, beyond DFT", "what_changes": "the element", "about": "These values are gathered from the members' own records, and the series may have further members that aren't given here. A pair of members is compared in the methods that have both. The methods disagree on it if two put it in opposite orders, each by more than any stated margin, and it's otherwise too close to tell if one is within that margin. Signs are counted likewise. A percentage is null where the mean size is within the margin. Agreement between methods doesn't show that they're right.", "quantities": [{"quantity": "adsorption energy, in eV", "methods_and_checks": ["Plane-wave PAW DFT, with one adsorbate in a periodic slab's cell. A learned potential proposed the poses, r²SCAN+rVV10 relaxed the best, and the other functionals took its lowest structure, which they relaxed again on metals and left as it was elsewhere, so another form may be lower in them. Each value is for the lowest structure found in which the adsorbate stays whole, counted from the clean slab and the free adsorbate, and is negative for binding. A member that reacted in every start, or in effect in its lowest structure, is missing. Reactions weren't searched for and no barrier was calculated, so a member with no remark on a lower product may be only metastable too. Members can also differ in their cell, as each one's coverage shows, and unlike surfaces in their slab's thickness and in how fully they're ended. The methods beyond DFT are single points on r²SCAN+rVV10's structures. The RPA takes the whole slab and PBEsol's orbitals, and rSE adds renormalised single excitations. A CCSD(T)-corrected value is RPA+rSE's on the slab, or failing that r²SCAN+rVV10's, plus CCSD(T)'s difference from it on a capped cluster."], "members": [{"member": "H2O", "note": "0.8 per nm²; no bond to the surface; in r²SCAN+rVV10 its class is unchecked against measurements; in RPA+rSE its class is unchecked against measurements", "RPA+rSE": -0.26, "RPA": -0.16, "r²SCAN+rVV10": -0.26, "rev-vdW-DF2": -0.22, "RPBE-D3": -0.2, "HSE06-D3": -0.24, "ωB97M-V": -0.27}, {"member": "H2S", "note": "0.8 per nm²; no bond to the surface; in r²SCAN+rVV10 its class is unchecked against measurements; in RPA+rSE its class is unchecked against measurements", "RPA+rSE": -0.24, "RPA": -0.17, "r²SCAN+rVV10": -0.22, "rev-vdW-DF2": -0.21, "RPBE-D3": -0.22, "HSE06-D3": -0.3, "ωB97M-V": -0.27}], "agreement": {"margin": 0.05, "all methods": {"on_each_member's_sign": {"agree": 2, "disagree": 0}, "on_each_pair's_order": {"agree": 0, "disagree": 0, "too_close_to_tell": 1}}, "RPA against RPA+rSE": {"on_each_member's_sign": {"agree": 2, "disagree": 0}, "on_each_pair's_order": {"agree": 0, "disagree": 0, "too_close_to_tell": 1}, "mean_difference": 0.085, "mean_absolute_difference_as_percent_of_the_mean_size": 34.0, "mean_absolute_difference_in_changes_between_members_as_percent_of_their_mean_size": null}, "r²SCAN+rVV10 against RPA+rSE": {"on_each_member's_sign": {"agree": 2, "disagree": 0}, "on_each_pair's_order": {"agree": 0, "disagree": 0, "too_close_to_tell": 1}, "mean_difference": 0.01, "mean_absolute_difference_as_percent_of_the_mean_size": 4.0, "mean_absolute_difference_in_changes_between_members_as_percent_of_their_mean_size": null}, "rev-vdW-DF2 against RPA+rSE": {"on_each_member's_sign": {"agree": 2, "disagree": 0}, "on_each_pair's_order": {"agree": 0, "disagree": 0, "too_close_to_tell": 1}, "mean_difference": 0.035, "mean_absolute_difference_as_percent_of_the_mean_size": 14.0, "mean_absolute_difference_in_changes_between_members_as_percent_of_their_mean_size": null}, "RPBE-D3 against RPA+rSE": {"on_each_member's_sign": {"agree": 2, "disagree": 0}, "on_each_pair's_order": {"agree": 0, "disagree": 0, "too_close_to_tell": 1}, "mean_difference": 0.04, "mean_absolute_difference_as_percent_of_the_mean_size": 16.0, "mean_absolute_difference_in_changes_between_members_as_percent_of_their_mean_size": null}, "HSE06-D3 against RPA+rSE": {"on_each_member's_sign": {"agree": 2, "disagree": 0}, "on_each_pair's_order": {"agree": 0, "disagree": 0, "too_close_to_tell": 1}, "mean_difference": -0.02, "mean_absolute_difference_as_percent_of_the_mean_size": 16.0, "mean_absolute_difference_in_changes_between_members_as_percent_of_their_mean_size": null}, "ωB97M-V against RPA+rSE": {"on_each_member's_sign": {"agree": 2, "disagree": 0}, "on_each_pair's_order": {"agree": 0, "disagree": 0, "too_close_to_tell": 1}, "mean_difference": -0.02, "mean_absolute_difference_as_percent_of_the_mean_size": 8.0, "mean_absolute_difference_in_changes_between_members_as_percent_of_their_mean_size": null}}}]}